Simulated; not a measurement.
{"property": "how strain changes a hop's barrier", "host": "hexagonal La2O3", "formula": "La2O3", "defect": "an interstitial Ru", "symbol": "Ru_i", "method": "Plane-wave PAW DFT, in a supercell of 120 sites with one k-point away from Γ, Gaussian smearing of 0.01 eV and no symmetry, at 0 K and without vibrations, dispersion or spin–orbit coupling. The starts are the lowest form and the highest saddle of the lowest path for long-range travel that a search with elastic bands had found in r²SCAN, without strain and with an older build. r²SCAN relaxed the atoms to 0.005 eV/Å without strain, and to 0.01 at each strain of the series. The saddle, to twice those forces, came from a minimum-mode search that tested its curvature and order once but not its ends, and was mostly followed by relaxations across that mode and our own Newton steps along it. HSE06, PBEsol and DD-r²SCAN each moved the atoms again, without strain. Each method has its own lattice and elastic constants, and its cutoff's middle is 570 eV in r²SCAN, 510 eV in HSE06, 510 eV in PBEsol and 570 eV in DD-r²SCAN. DD-r²SCAN is a dielectric-dependent global hybrid on r²SCAN, whose 22.5% of exact exchange is the inverse of r²SCAN's optical permittivity. Each relaxed cell was searched for lower electronic states. A strained one starts from the unstrained structure and magnetic order, so another form may come lower under strain. Dipoles come from the stress less the perfect supercell's, averaged over the defect's own symmetry. Charged formation energies have Kumagai and Oba's correction, with r²SCAN's static permittivity and its slope in the strain. Their dipoles take the band edge's own slope, in place of the program's estimated offset. A barrier is a plain difference of energies.", "no_result": "In this supercell r²SCAN's search didn't end on that hop's saddle, above its lowest form.", "run_times": ["r²SCAN relaxation and search for lower states of the perfect supercell, in the DFT code (120 atoms): 177 s on 8 vCPUs (AMD EPYC).", "r²SCAN relaxation and search for lower states, in the DFT code (121 atoms): 497 s on 8 vCPUs (AMD EPYC 9755).", "r²SCAN relaxations and searches for lower states under strain of the perfect supercell, in the DFT code, 4 runs (120 atoms): 318 to 698 s each on 8 vCPUs (AMD EPYC).", "r²SCAN relaxations and searches for lower states under strain, in the DFT code (121 atoms): 3,419 s on 8 vCPUs (AMD EPYC 9755).", "r²SCAN saddle search and search for lower states, in the DFT code (121 atoms): 10,168 s on 8 vCPUs (AMD EPYC 9755).", "r²SCAN saddle searches and searches for lower states under strain, in the DFT code (121 atoms): 6,650 s on 8 vCPUs (AMD EPYC 9755).", "HSE06 relaxation and search for lower states of the perfect supercell, in the DFT code (120 atoms): 48 s on one H200.", "HSE06 relaxation and search for lower states, in the DFT code (121 atoms): 75 s on one H100.", "HSE06 saddle search and search for lower states, in the DFT code (121 atoms): 244 s on one H100.", "PBEsol relaxation and search for lower states of the perfect supercell, in the DFT code (120 atoms): 154 s on 8 vCPUs (AMD EPYC).", "PBEsol relaxation and search for lower states, in the DFT code (121 atoms): 202 s on 8 vCPUs (AMD EPYC 9755).", "PBEsol saddle search and search for lower states, in the DFT code (121 atoms): 1,024 s on 8 vCPUs (AMD EPYC 9755).", "DD-r²SCAN relaxation and search for lower states of the perfect supercell, in the DFT code (120 atoms): 39 s on one H200.", "DD-r²SCAN relaxation and search for lower states, in the DFT code (121 atoms): 79 s on one H100.", "DD-r²SCAN saddle search and search for lower states, in the DFT code (121 atoms): 333 s on one H100."]}